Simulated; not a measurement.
{"material": "amorphous As₅₄Te₄₆", "family": "chalcogenide glasses", "design": {"Ge": 0, "As": 54, "Sb": 0, "Si": 0, "Ga": 0, "chalcogens": {"Te": 100}}, "nominal_atomic_percent": {"As": 54, "Te": 46.0}, "method": "One small cell of this glass, which a learned potential quenched from the melt. r²SCAN-D3 in the DFT code relaxed the atoms without spin, in a cell whose volume the potential had set, and HSE06 was run on the result. A gap lies between a cell's highest filled and lowest empty levels at Γ. The gap without tail states leaves about four orbitals per hundred atoms out of each band. The formation energy is from the elements' crystals, with no correction. The quench is many orders of magnitude faster than any real melt's, and the glass has no hydrogen or pores, so a deposited film may be denser or lighter. This composition may crystallise or unmix when it is really melted. In tests r²SCAN-D3 lowered the potential's resting cells by 20 to 75 meV/atom, so the potential's structures are approximate.", "check_against_measurements": "None of these values has been checked against measurements.", "atoms_in_the_cell": {"As": 42, "Te": 36}, "shows_crystalline_order": false, "formation_energy_ev_per_atom": 0.111, "r2scan_gap_ev": 0.551, "r2scan_gap_without_tail_states_ev": 1.014, "hse06_gap_ev": 0.828, "hse06_gap_without_tail_states_ev": 1.34, "relaxation": {"converged": true, "steps": 25, "energy_change_ev": -2.413, "largest_force_left_ev_per_angstrom": 0.045}, "structure_from_the_learned_potential": {"cubic_cell_side_angstrom": 13.448, "positions_angstrom": {"As": [[7.199, 10.233, 3.577], [2.065, 9.888, 6.162], [9.059, 13.059, 2.744], [5.994, 5.052, 1.653], [10.463, 10.842, 5.062], [2.588, 6.316, 7.439], [4.629, 13.096, 12.524], [4.59, 11.462, 10.625], [1.713, 8.336, 0.44], [1.191, 8.053, 3.055], [10.341, 4.841, 6.679], [6.513, 12.278, 9.242], [2.468, 9.075, 9.798], [8.565, 3.177, 3.759], [12.058, 4.495, 8.483], [13.434, 2.634, 1.262], [1.845, 1.259, 0.331], [5.163, 7.506, 10.516], [7.69, 9.403, 6.999], [6.768, 1.775, 4.81], [0.52, 11.63, 3.412], [3.091, 9.463, 3.909], [8.29, 12.066, 4.878], [10.014, 4.267, 11.826], [10.787, 9.679, 2.889], [0.068, 1.824, 3.663], [13.361, 11.371, 12.878], [7.614, 6.932, 10.164], [10.86, 2.357, 9.077], [8.841, 10.775, 1.776], [6.983, 12.549, 13.126], [6.87, 0.359, 1.827], [10.079, 11.575, 8.902], [3.656, 8.592, 7.601], [4.425, 6.99, 1.947], [7.997, 10.244, 9.321], [10.032, 8.759, 6.382], [7.057, 5.175, 3.929], [5.207, 3.703, 4.773], [10.047, 2.356, 6.716], [2.974, 3.19, 12.606], [2.433, 5.869, 2.995]], "Te": [[1.163, 6.825, 9.601], [9.441, 9.366, 12.624], [12.646, 8.804, 13.243], [8.25, 0.712, 11.466], [7.857, 7.299, 0.307], [4.864, 7.631, 4.578], [5.192, 11.749, 2.813], [12.343, 12.586, 1.544], [5.644, 9.549, 12.125], [12.537, 12.356, 5.581], [2.329, 10.878, 0.413], [2.195, 0.261, 3.673], [0.596, 0.806, 11.429], [9.45, 7.676, 4.0], [4.204, 6.063, 12.46], [10.451, 12.43, 11.38], [1.141, 3.463, 10.715], [7.132, 6.896, 7.563], [2.864, 13.261, 8.075], [4.938, 1.936, 11.3], [0.733, 3.75, 5.34], [8.245, 2.745, 1.2], [11.837, 5.114, 4.54], [12.833, 0.768, 8.524], [7.495, 2.269, 7.285], [11.718, 9.523, 9.171], [4.272, 3.075, 2.409], [0.261, 8.045, 5.742], [3.343, 2.488, 7.131], [11.041, 6.124, 10.281], [0.669, 10.963, 9.211], [10.0, 5.61, 0.718], [5.11, 11.996, 6.998], [4.376, 4.684, 8.592], [0.882, 5.111, 0.976], [7.615, 4.355, 10.702]]}}, "structure_relaxed_by_dft": {"cubic_cell_side_angstrom": 13.448, "positions_angstrom": {"As": [[7.06, 10.449, 3.985], [2.043, 9.73, 6.216], [9.105, 12.723, 2.371], [6.077, 4.896, 1.652], [10.496, 10.647, 4.955], [2.511, 6.224, 7.454], [4.528, 13.143, 12.483], [4.647, 11.469, 10.634], [1.837, 8.122, 0.483], [1.301, 7.793, 3.28], [10.243, 4.876, 6.573], [6.436, 12.417, 9.123], [2.357, 9.02, 9.839], [8.7, 3.131, 3.846], [11.999, 4.706, 8.323], [13.284, 2.584, 1.085], [1.726, 1.197, 0.336], [5.119, 7.804, 10.823], [7.696, 9.534, 7.249], [6.987, 1.496, 4.724], [0.805, 11.522, 3.443], [3.221, 9.19, 4.09], [8.575, 12.279, 4.796], [9.807, 4.2, 11.473], [10.491, 9.329, 2.853], [13.109, 1.789, 3.462], [13.303, 11.007, 12.846], [7.572, 7.166, 10.59], [11.104, 2.421, 8.842], [8.443, 10.368, 1.867], [6.927, 12.794, 13.041], [6.866, 0.31, 1.9], [10.129, 12.04, 8.698], [3.602, 8.503, 7.68], [4.573, 6.862, 2.045], [8.169, 10.636, 9.443], [9.97, 8.768, 6.533], [7.032, 4.98, 3.93], [5.276, 3.323, 4.638], [10.235, 2.397, 6.506], [2.73, 3.231, 12.784], [2.61, 5.613, 3.134]], "Te": [[0.937, 6.856, 9.549], [10.09, 11.051, 12.625], [12.891, 8.397, 12.893], [7.846, 1.15, 11.378], [8.163, 7.036, 0.856], [4.855, 7.256, 4.819], [5.242, 11.806, 2.675], [12.352, 11.969, 1.689], [5.873, 9.832, 12.29], [12.625, 12.153, 5.423], [2.409, 10.64, 0.223], [1.887, 0.473, 3.879], [0.738, 0.701, 11.215], [9.051, 7.584, 4.283], [3.82, 6.372, 12.598], [10.495, 13.346, 11.246], [0.9, 3.472, 10.831], [7.253, 7.025, 7.948], [2.999, 13.226, 7.889], [4.558, 1.923, 11.177], [0.426, 3.758, 4.993], [8.871, 2.631, 1.261], [11.649, 5.377, 4.394], [13.154, 0.992, 8.226], [7.707, 2.148, 7.187], [11.593, 9.96, 9.154], [4.293, 2.815, 2.254], [0.154, 7.922, 5.727], [3.767, 2.405, 7.029], [10.854, 6.202, 10.204], [0.699, 11.132, 9.356], [10.106, 5.164, 0.622], [5.105, 11.731, 6.921], [4.51, 4.775, 8.387], [0.818, 5.064, 1.137], [7.266, 4.637, 11.105]]}}, "run_times": ["a learned potential's quench at 0.5 K/ps in LAMMPS, 4 melts to a run, 4 runs (400 atoms): 6,303 to 6,362 s each on 4 vCPUs (AMD EPYC).", "a learned potential's quench of 6 small cells in LAMMPS (81 atoms): 248 s on 4 vCPUs (AMD EPYC).", "r²SCAN-D3 relaxation, 6 runs (78 to 81 atoms): 66 to 939 s each on 16 vCPUs (AMD EPYC, Intel Xeon).", "r²SCAN-D3 single point, 6 runs (78 to 81 atoms): 9 to 14 s each on 16 vCPUs (AMD EPYC).", "HSE06 single point, 6 runs (78 to 81 atoms): 25 to 105 s each on 16 vCPUs (AMD EPYC, Intel Xeon)."]}